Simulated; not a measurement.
{"material": "P6₂22 NbSi₂(10-11) on Pna2₁ ZnSiN₂(010)", "family": "metals on semiconductors and insulators", "design": {"substrate": "ZnSiN2", "film": "NbSi2", "fit": 1}, "method": "One abrupt interface between two stoichiometric slabs in vacuum, at 0 K, with the film strained to the substrate. Indices are on the axes of each space group's standard setting. Each crystal was relaxed beforehand in r²SCAN+rVV10 in VASP. The learned potential PET-MAD ranked its faces and endings, and with D3 chose the arrangement, and but for magnetic metals and some other magnets set the film's thinning and inner displacements and each slab's far face, which DFT holds as they are. r²SCAN+rVV10 in our DFT code (PAW, 480 eV, dipole correction) relaxed up to 6 Å on each side of the interface, and the same atoms of each slab alone, for up to three pairs of endings. The values are those of the pair with the highest work of separation less the cost of its two cuts, which is the potential's less what the bare slabs gain in DFT. Band edges are those of the unstrained bulk crystals in HSE06, plus any spin–orbit shift from r²SCAN in VASP, lined up by the atoms' potentials in each slab's middle, and followed to the interface along any field there.", "check_against_measurements": {"summary": "The barriers were compared with published measurements on 249 pairs, whatever face was measured and with a pair's two barriers related by its measured gap, and were 0.45 eV off for electrons and 0.53 for holes (root mean square), with the largest misses on wide gaps. Their differences between two substrates under one metal beat predicting none, though for electrons only narrowly without the gaps of over 5 eV, but those between two metals on one substrate didn't: they were 0.44 eV off against 0.38, though 70% of those measured at 0.2 eV or more had the right sign. The works were compared with those of 62 pairs, mostly from liquid drops on ceramics or glass and then raised by 28% (the median by which the solid metals' calculated surface energies exceed their liquids' measured surface tensions), and were 0.76 J/m² too high on average, most of all on nitrides, SiC and diamond, and their differences were worse than predicting none (1.04 against 0.54 J/m²). The dipole is unchecked. Where two metals' barriers were calculated to differ by 0.65 eV or more, the measured difference was typically a third of that, so a ranking of metals is the calculation's, and may not hold in real contacts. The 25 electron barriers that were calculated at 0.6 eV or less, with 1.5 eV or more for holes, were 0.5 eV too low on average. About a fifth of the library was added after this comparison: most of its magnets, ordered alloys and semimetals, every crystal of over 24 atoms, and those with Pr, Nd or a noble gas. Eleven electron barriers with those metals, seven of them Cr's, were then 0.77 eV off, or 0.43 without Cr on BN, which was 2.2 eV too low. Three more were stopped unfinished.", "properties": {"electron barrier": {"bar": "missed, with an error in a change of substrate of 0.63 eV, against a bar of 0.40 and 1.31 for predicting no change", "least_change_taken_as_resolved": "0.65 eV"}, "hole barrier": {"bar": "missed, with an error in a change of substrate of 0.80 eV, against a bar of 0.40 and 1.71 for predicting no change", "least_change_taken_as_resolved": "0.8 eV"}}, "failed": {"a barrier's change between two metals on one substrate": "an error of 0.44 eV, against a bar of 0.40 and 0.38 for predicting no change", "work of separation": "an error in a change of 1.04 J/m², against a bar of 0.45 and 0.54 for predicting no change"}}, "known_limit": "Against measurements of liquid metals on crystals with a gap, this method's works of separation did worse than predicting no change. They are those of ideal, clean faces, and can be many times the measured ones, above all on diamond, SiC and nitrides.", "warnings": ["Nothing tests how far the two crystals would react in time, or whether this interface could be grown. Other faces, endings or oxygen contents can give very different values."], "substrate": {"formula": "ZnSiN2", "space_group": "Pna2_1", "lattice_lengths_A": [5.229, 6.244, 5.019], "face": "(010)", "cells_in_the_ending": 1, "outer_planes_before_relaxing": "ZnSiN, N at 0.3 Å, ZnSiN at 1.7 Å, N at 1.9 Å", "on_the_relaxed_bare_face": "each element's outermost atom lies at a depth of 0.0 Å for N, 0.3 Å for Zn and 0.5 Å for Si", "hse06_gap_eV": 4.88, "r2scan_rvv10_gap_without_spin_orbit_coupling_eV": 3.86, "spin_orbit_coupling_included": true, "bare_ionisation_energy_eV": 7.28, "bare_electron_affinity_eV": 2.4}, "film": {"formula": "NbSi2", "space_group": "P6_222", "lattice_lengths_A": [4.785, 4.785, 6.576], "face": "(10-11)", "cells_in_the_ending": 1, "outer_planes_before_relaxing": "Si, NbSi at 0.5 Å, Nb at 1.1 Å, NbSi at 1.7 Å", "on_the_relaxed_bare_face": "each element's outermost atom lies at a depth of 0.0 Å for Si and 0.5 Å for Nb", "note": "The lattice lengths are the unstrained crystal's, and the bare levels the strained film's.", "bare_work_function_eV": 4.56}, "fit": "2 cells of NbSi₂(10-11) on 3 of ZnSiN₂(010), with [1-210] along [001], in 78.7 Å² and 216 atoms; the film is strained by +4.9% and +0.9% in the plane and −0.9% along its normal", "values": {"electron_barrier_eV": 2.33, "hole_barrier_eV": 2.55, "work_of_separation_J_per_m2": 2.24, "shortest_distance_across_A": 1.77, "interface_dipole_eV": -0.17}, "standard_errors": {"work_of_separation_J_per_m2": 0.06, "electron_barrier_eV": 0.28, "hole_barrier_eV": 0.28, "interface_dipole_eV": 0.55, "shortest_distance_across_A": 0.02}, "definitions": {"electron_barrier_eV": "The substrate's conduction edge less the Fermi level.", "hole_barrier_eV": "The Fermi level less the substrate's valence edge.", "work_of_separation_J_per_m2": "The energy to part the interface into two relaxed slabs, with the film still strained.", "shortest_distance_across_A": "The shortest distance between an atom of the substrate and one of the film.", "interface_dipole_eV": "How far joining raises the film's levels against the substrate's, from where a common vacuum level puts them.", "standard_errors": "Rough allowances for tied endings, a field in a slab, charge in r²SCAN's bands or a semimetal's gap on the k-mesh. They aren't statistical, and leave out the method's own error."}, "search": ["the learned potential PET-MAD, with D3's dispersion, relaxed 120 placings of 6 pairs of endings, and has a work of separation of 2.49 J/m² for this one", "ZnSiN₂ ends, before relaxing and in one cell of its face, in ZnSiN, N at 0.3 Å, ZnSiN at 1.7 Å, N at 1.9 Å", "NbSi₂ ends, before relaxing and in one cell of its face, in Si, NbSi at 0.5 Å, Nb at 1.1 Å, NbSi at 1.7 Å", "NbSi₂ is chiral, and the search may have laid it in either hand"], "other_endings": ["in the same DFT with NbSi₂ ending in Si, Si at 0.7 Å, NbSi at 1.2 Å, Nb at 1.8 Å (the cut goes through a plane of Si₂, and leaves it partly filled, with Si), which ranks 0.03 J/m² behind: electron barrier 2.18 eV, hole barrier 2.70 eV, dipole +0.16 eV and work of separation 2.12 J/m², with a bare work function of 4.74 eV for NbSi₂ and Si–N nearest across (its joined cell's furthest atom, of Si, moved 2.15 Å; less sure, for a rearranged joined cell)", "in the same DFT with NbSi₂ ending in Si₂, Si at 0.7 Å, NbSi at 1.2 Å, Nb at 1.8 Å, which ranks 0.09 J/m² behind: electron barrier 1.77 eV, hole barrier 3.11 eV, dipole +0.92 eV and work of separation 2.18 J/m², with a bare work function of 5.09 eV for NbSi₂ and Si–N nearest across (its joined cell's furthest atom, of Si, moved 1.07 Å; less sure, for a rearranged bare slab)", "another pair of endings ties with the first, in this ranking or in the potential's alone, so its values could have come first"], "bonding": "shortest distance across 1.77 Å (Si–N, the film's atom first); contacts within 1.17 times their covalent radii and 0.7 Å of both atoms' shortest: Si–N 3.8 per nm² at 1.77–1.82 Å, Nb–N 2.5 per nm² at 2.00–2.30 Å, Si–Si 1.3 per nm² at 2.47 Å, Nb–Si 2.5 per nm² at 2.58–2.65 Å, Nb–Zn 3.8 per nm² at 2.68–3.25 Å", "structure": {"cell_A": [[5.019, 0.0, 0.0], [0.0, 15.687, 0.0], [0.0, 0.0, 46.08]], "symbols": "N Si Zn N N Zn Si N N Si Zn N N Zn Si N N Si Zn N N Zn Si N N Si Zn N N Zn Si N N Si Zn N N Zn Si N N Si Zn N N Zn Si N N Si Zn N N Zn Si N N Si Zn N N Zn Si N N Si Zn N N Zn Si N N Si Zn N N Zn Si N N Si Zn N N Zn Si N N Si Zn N N Zn Si N N Si Zn N N Zn Si N N Si Zn N N Zn Si N N Si Zn N N Zn Si N N Si Zn N N Zn Si N N Si Zn N N Zn Si N N Si Zn N N Zn Si N Si Si Si Si Nb Nb Nb Si Si Si Si Si Si Nb Nb Nb Si Si Si Si Si Si Nb Nb Nb Si Si Si Si Si Si Nb Nb Nb Si Si Si Si Si Si Nb Nb Nb Si Si Si Si Si Si Nb Nb Nb Si Si Si Si Si Si Nb Nb Nb Si Si Si Si Si Si Nb Nb Nb Si Si", "substrate_atoms": 144, "positions_from_the_learned_potential_A": [[3.02, 2.12, 7.01], [2.42, 0.68, 7.52], [4.9, 2.08, 7.3], [0.8, 0.33, 7.41], [3.3, 4.92, 8.6], [2.5, 3.09, 8.69], [0.02, 4.84, 8.76], [0.48, 3.18, 8.94], [0.47, 0.56, 10.18], [5.01, 2.24, 10.34], [2.51, 0.45, 10.38], [3.27, 2.33, 10.48], [0.77, 2.91, 11.74], [5.02, 4.79, 11.9], [2.5, 2.99, 11.89], [2.99, 4.67, 12.06], [2.99, 2.05, 13.29], [2.51, 0.38, 13.45], [0.0, 2.18, 13.46], [0.77, 0.29, 13.62], [3.28, 4.94, 14.85], [2.51, 3.05, 15.01], [5.02, 4.85, 15.02], [0.48, 3.18, 15.18], [0.48, 0.56, 16.41], [5.02, 2.23, 16.58], [2.51, 0.44, 16.58], [3.28, 2.32, 16.74], [0.77, 2.91, 17.97], [0.0, 4.79, 18.13], [2.51, 2.99, 18.14], [2.99, 4.67, 18.3], [2.98, 2.04, 19.53], [2.49, 0.37, 19.69], [5.01, 2.17, 19.69], [0.75, 0.29, 19.87], [3.29, 4.95, 21.09], [2.49, 3.08, 21.2], [0.01, 4.87, 21.26], [0.46, 3.18, 21.4], [0.41, 0.56, 22.67], [4.98, 2.22, 22.77], [2.42, 0.44, 22.72], [3.24, 2.28, 22.9], [0.71, 2.91, 24.15], [0.01, 4.83, 24.42], [2.44, 3.03, 24.2], [2.99, 4.67, 24.35], [3.02, 7.35, 7.01], [2.42, 5.9, 7.52], [4.9, 7.31, 7.3], [0.8, 5.56, 7.41], [3.3, 10.15, 8.6], [2.5, 8.32, 8.69], [0.02, 10.07, 8.76], [0.48, 8.41, 8.94], [0.47, 5.79, 10.18], [5.01, 7.47, 10.34], [2.51, 5.68, 10.38], [3.27, 7.56, 10.48], [0.77, 8.14, 11.74], [5.02, 10.02, 11.9], [2.5, 8.22, 11.89], [2.99, 9.89, 12.06], [2.99, 7.28, 13.29], [2.51, 5.61, 13.45], [0.0, 7.41, 13.46], [0.77, 5.52, 13.62], [3.28, 10.17, 14.85], [2.51, 8.28, 15.01], [5.02, 10.08, 15.02], [0.48, 8.41, 15.18], [0.48, 5.79, 16.41], [5.02, 7.46, 16.58], [2.51, 5.67, 16.58], [3.28, 7.55, 16.74], [0.77, 8.13, 17.97], [0.0, 10.02, 18.13], [2.51, 8.22, 18.14], [2.99, 9.89, 18.3], [3.0, 7.29, 19.53], [2.52, 5.62, 19.69], [0.02, 7.41, 19.71], [0.78, 5.53, 19.86], [3.3, 10.17, 21.09], [2.56, 8.29, 21.26], [0.02, 10.07, 21.24], [0.53, 8.41, 21.43], [0.52, 5.8, 22.67], [0.11, 7.48, 22.86], [2.54, 5.76, 22.78], [3.4, 7.57, 23.01], [0.94, 8.2, 24.2], [0.2, 10.03, 24.29], [2.63, 8.3, 24.37], [3.1, 9.98, 24.48], [3.02, 12.58, 7.01], [2.42, 11.13, 7.52], [4.9, 12.54, 7.3], [0.8, 10.79, 7.41], [3.3, 15.38, 8.6], [2.5, 13.55, 8.69], [0.02, 15.3, 8.76], [0.48, 13.64, 8.94], [0.47, 11.02, 10.18], [5.01, 12.7, 10.34], [2.51, 10.9, 10.38], [3.27, 12.79, 10.48], [0.77, 13.37, 11.74], [5.02, 15.25, 11.9], [2.5, 13.45, 11.89], [2.99, 15.12, 12.06], [2.99, 12.51, 13.29], [2.51, 10.84, 13.45], [0.0, 12.64, 13.46], [0.77, 10.75, 13.62], [3.28, 15.4, 14.85], [2.51, 13.51, 15.01], [5.02, 15.31, 15.02], [0.48, 13.64, 15.18], [0.48, 11.02, 16.41], [5.02, 12.69, 16.58], [2.51, 10.89, 16.58], [3.28, 12.78, 16.74], [0.77, 13.36, 17.97], [0.0, 15.25, 18.13], [2.51, 13.45, 18.14], [2.99, 15.12, 18.3], [2.98, 12.51, 19.54], [2.51, 10.84, 19.69], [5.02, 12.64, 19.7], [0.78, 10.76, 19.85], [3.25, 15.37, 21.07], [2.47, 13.5, 21.26], [4.97, 15.3, 21.27], [0.44, 13.64, 21.45], [0.5, 11.04, 22.61], [4.95, 12.69, 22.81], [2.53, 10.91, 22.8], [3.22, 12.76, 23.01], [0.67, 13.3, 24.28], [4.86, 15.6, 24.64], [2.47, 13.47, 24.42], [2.89, 15.16, 24.35], [1.32, 15.51, 38.95], [0.45, 2.07, 39.07], [2.72, 5.21, 38.41], [3.7, 2.02, 37.59], [1.32, 7.32, 37.89], [0.05, 4.26, 37.35], [1.31, 1.29, 36.63], [3.84, 6.53, 36.67], [2.51, 3.62, 36.25], [1.37, 5.81, 35.65], [3.91, 0.5, 35.51], [0.01, 2.79, 34.96], [1.21, 15.5, 34.39], [3.8, 5.01, 34.43], [2.54, 2.04, 33.85], [1.29, 6.91, 33.26], [1.22, 4.27, 33.25], [0.02, 1.33, 32.74], [3.87, 3.56, 32.14], [3.87, 6.14, 32.08], [2.54, 0.53, 31.48], [1.21, 5.41, 30.99], [1.29, 2.77, 30.99], [0.03, 15.49, 30.39], [3.79, 4.69, 29.78], [3.72, 2.05, 29.8], [0.02, 6.96, 29.32], [1.4, 1.23, 28.68], [1.37, 3.83, 28.65], [2.45, 6.2, 28.03], [3.72, 3.13, 27.4], [3.88, 0.57, 27.62], [5.0, 5.4, 27.13], [1.19, 2.41, 26.36], [2.11, 15.65, 25.86], [2.46, 4.76, 26.03], [3.83, 7.66, 38.95], [2.96, 9.91, 39.07], [0.22, 13.06, 38.41], [1.19, 9.86, 37.59], [3.83, 15.16, 37.89], [2.56, 12.1, 37.35], [3.82, 9.13, 36.63], [1.33, 14.37, 36.67], [5.02, 11.47, 36.25], [3.88, 13.65, 35.65], [1.4, 8.35, 35.51], [2.52, 10.63, 34.96], [3.72, 7.66, 34.39], [1.29, 12.85, 34.43], [0.03, 9.88, 33.85], [3.8, 14.75, 33.26], [3.72, 12.12, 33.25], [2.53, 9.17, 32.74], [1.36, 11.41, 32.14], [1.36, 13.98, 32.08], [0.03, 8.37, 31.48], [3.74, 13.26, 30.99], [3.8, 10.63, 30.99], [2.5, 7.65, 30.41], [1.32, 12.5, 29.78], [1.19, 9.86, 29.74], [2.58, 14.75, 29.28], [3.81, 9.15, 28.71], [3.92, 11.78, 28.7], [0.09, 13.96, 27.93], [1.19, 10.98, 27.37], [1.13, 8.39, 27.46], [2.62, 13.18, 27.03], [3.62, 10.35, 26.38], [3.72, 7.59, 26.44], [0.09, 12.59, 25.84]], "relaxed_positions_A": [[3.02, 2.12, 7.01], [2.42, 0.68, 7.52], [4.9, 2.08, 7.3], [0.8, 0.33, 7.41], [3.3, 4.92, 8.6], [2.5, 3.09, 8.69], [0.02, 4.84, 8.76], [0.48, 3.18, 8.94], [0.47, 0.56, 10.18], [5.01, 2.24, 10.34], [2.51, 0.45, 10.38], [3.27, 2.33, 10.48], [0.77, 2.91, 11.74], [5.02, 4.79, 11.9], [2.5, 2.99, 11.89], [2.99, 4.67, 12.06], [2.99, 2.05, 13.29], [2.51, 0.38, 13.45], [0.0, 2.18, 13.46], [0.77, 0.29, 13.62], [3.28, 4.94, 14.85], [2.51, 3.05, 15.01], [5.02, 4.85, 15.02], [0.48, 3.18, 15.18], [0.48, 0.56, 16.41], [5.02, 2.23, 16.58], [2.51, 0.44, 16.58], [3.28, 2.32, 16.74], [0.77, 2.91, 17.97], [0.0, 4.79, 18.13], [2.51, 2.99, 18.14], [2.99, 4.67, 18.3], [2.98, 2.04, 19.53], [2.49, 0.37, 19.69], [5.01, 2.17, 19.69], [0.75, 0.28, 19.87], [3.3, 4.94, 21.09], [2.5, 3.07, 21.22], [0.02, 4.85, 21.27], [0.47, 3.17, 21.41], [0.41, 0.54, 22.67], [4.98, 2.21, 22.78], [2.42, 0.43, 22.74], [3.25, 2.26, 22.92], [0.73, 2.9, 24.15], [0.02, 4.81, 24.45], [2.46, 3.0, 24.24], [3.01, 4.64, 24.36], [3.02, 7.35, 7.01], [2.42, 5.9, 7.52], [4.9, 7.31, 7.3], [0.8, 5.56, 7.41], [3.3, 10.15, 8.6], [2.5, 8.32, 8.69], [0.02, 10.07, 8.76], [0.48, 8.41, 8.94], [0.47, 5.79, 10.18], [5.01, 7.47, 10.34], [2.51, 5.68, 10.38], [3.27, 7.56, 10.48], [0.77, 8.14, 11.74], [5.02, 10.02, 11.9], [2.5, 8.22, 11.89], [2.99, 9.89, 12.06], [2.99, 7.28, 13.29], [2.51, 5.61, 13.45], [0.0, 7.41, 13.46], [0.77, 5.52, 13.62], [3.28, 10.17, 14.85], [2.51, 8.28, 15.01], [5.02, 10.08, 15.02], [0.48, 8.41, 15.18], [0.48, 5.79, 16.41], [5.02, 7.46, 16.58], [2.51, 5.67, 16.58], [3.28, 7.55, 16.74], [0.77, 8.13, 17.97], [0.0, 10.02, 18.13], [2.51, 8.22, 18.14], [2.99, 9.89, 18.3], [3.0, 7.29, 19.53], [2.52, 5.62, 19.7], [0.02, 7.41, 19.71], [0.78, 5.52, 19.86], [3.3, 10.17, 21.09], [2.56, 8.28, 21.28], [0.02, 10.07, 21.25], [0.53, 8.41, 21.42], [0.53, 5.78, 22.66], [0.12, 7.46, 22.86], [2.55, 5.73, 22.79], [3.41, 7.56, 23.02], [0.96, 8.19, 24.18], [0.21, 10.0, 24.32], [2.65, 8.29, 24.38], [3.12, 9.97, 24.46], [3.02, 12.58, 7.01], [2.42, 11.13, 7.52], [4.9, 12.54, 7.3], [0.8, 10.79, 7.41], [3.3, 15.38, 8.6], [2.5, 13.55, 8.69], [0.02, 15.3, 8.76], [0.48, 13.64, 8.94], [0.47, 11.02, 10.18], [5.01, 12.7, 10.34], [2.51, 10.9, 10.38], [3.27, 12.79, 10.48], [0.77, 13.37, 11.74], [5.02, 15.25, 11.9], [2.5, 13.45, 11.89], [2.99, 15.12, 12.06], [2.99, 12.51, 13.29], [2.51, 10.84, 13.45], [0.0, 12.64, 13.46], [0.77, 10.75, 13.62], [3.28, 15.4, 14.85], [2.51, 13.51, 15.01], [5.02, 15.31, 15.02], [0.48, 13.64, 15.18], [0.48, 11.02, 16.41], [5.02, 12.69, 16.58], [2.51, 10.89, 16.58], [3.28, 12.78, 16.74], [0.77, 13.36, 17.97], [0.0, 15.25, 18.13], [2.51, 13.45, 18.14], [2.99, 15.12, 18.3], [2.98, 12.51, 19.54], [2.51, 10.84, 19.69], [5.01, 12.63, 19.7], [0.78, 10.75, 19.85], [3.25, 15.36, 21.07], [2.47, 13.5, 21.27], [4.97, 15.29, 21.27], [0.43, 13.63, 21.46], [0.49, 11.04, 22.63], [4.93, 12.68, 22.83], [2.52, 10.91, 22.8], [3.21, 12.77, 23.04], [0.64, 13.31, 24.29], [4.86, 15.54, 24.58], [2.45, 13.47, 24.47], [2.88, 15.17, 24.4], [1.33, 15.54, 38.99], [0.46, 2.1, 39.12], [2.73, 5.25, 38.45], [3.71, 2.05, 37.64], [1.33, 7.35, 37.93], [0.06, 4.29, 37.39], [1.32, 1.32, 36.67], [3.85, 6.56, 36.71], [2.52, 3.66, 36.3], [1.38, 5.84, 35.69], [3.92, 0.54, 35.56], [0.02, 2.82, 35.01], [1.22, 15.53, 34.44], [3.81, 5.04, 34.48], [2.55, 2.08, 33.89], [1.3, 6.94, 33.3], [1.22, 4.31, 33.3], [0.03, 1.37, 32.79], [3.88, 3.6, 32.19], [3.88, 6.18, 32.13], [2.54, 0.56, 31.53], [1.22, 5.44, 31.02], [1.29, 2.81, 31.02], [0.04, 15.54, 30.44], [3.82, 4.71, 29.78], [3.74, 2.07, 29.81], [0.03, 7.02, 29.37], [1.43, 1.28, 28.69], [1.36, 3.87, 28.68], [2.46, 6.21, 28.03], [3.65, 3.18, 27.4], [3.9, 0.59, 27.6], [5.0, 5.41, 27.17], [1.12, 2.43, 26.37], [2.04, 15.64, 25.92], [2.4, 4.8, 26.02], [3.84, 7.7, 38.99], [2.97, 9.94, 39.12], [0.22, 13.09, 38.45], [1.2, 9.89, 37.64], [3.84, 15.2, 37.93], [2.57, 12.14, 37.39], [3.83, 9.17, 36.67], [1.34, 14.41, 36.71], [5.03, 11.5, 36.3], [3.89, 13.69, 35.69], [1.41, 8.38, 35.56], [2.53, 10.67, 35.01], [3.73, 7.69, 34.44], [1.3, 12.89, 34.48], [0.04, 9.92, 33.89], [3.8, 14.79, 33.3], [3.73, 12.15, 33.3], [2.54, 9.21, 32.79], [1.37, 11.44, 32.19], [1.37, 14.02, 32.13], [0.04, 8.41, 31.53], [3.75, 13.3, 31.02], [3.8, 10.67, 31.02], [2.51, 7.7, 30.45], [1.33, 12.54, 29.79], [1.21, 9.9, 29.78], [2.61, 14.83, 29.33], [3.83, 9.18, 28.73], [3.95, 11.79, 28.71], [0.06, 14.01, 27.96], [1.13, 11.01, 27.38], [1.2, 8.41, 27.52], [2.6, 13.2, 27.1], [3.55, 10.37, 26.38], [3.77, 7.62, 26.47], [0.06, 12.65, 25.89]], "largest_force_eV_per_A": 0.04}, "run_times": ["structure search with the learned potential PET-MAD and D3 (216 atoms): 1,084 s on 16 vCPUs (AMD EPYC).", "r²SCAN+rVV10 potentials and edges of a bulk crystal in our DFT code (16 atoms): 5 s on 16 vCPUs (AMD EPYC).", "HSE06 band edges of a bulk crystal in our DFT code (16 atoms): 12 s on 16 vCPUs (Intel Xeon).", "r²SCAN+rVV10 relaxation of a slab in our DFT code, 7 runs (72 to 216 atoms): 74 to 818 s each on 16 vCPUs (AMD EPYC, Intel Xeon).", "r²SCAN+rVV10 single point of a slab in our DFT code, 7 runs (72 to 216 atoms): 31 to 351 s each on 16 vCPUs (AMD EPYC, Intel Xeon)."]}